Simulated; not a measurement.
{"reaction": "TaF5 + GeH4 → TaHF4 + GeH3F", "what": "Exchange of ligands in the gas: F on Ta changes places with H on the Ge of GeH4.", "about": "One reaction of two uncharged molecules in the gas. The first is a precursor for atomic layer or chemical vapour deposition, a fragment of one or the product of its earlier exchanges, and the other a co-reactant, etchant, by-product or radical that it may meet. Such reactions run where doses overlap, and are only analogues of those on a surface. The reaction was listed by rule, so the same pair may react faster in another way, and its molecules may never have been made. Each is taken as a monomer, though some, such as BH3 and many of Al's, dimerise. Formulas show which atoms are joined, and no multiple bonds.", "method": {"program": "PySCF 2.15.1, in Gaussian basis sets with density fitting. Elements beyond Kr have scalar-relativistic core potentials, and lighter ones no relativity.", "search": "The learned potential OrbMol-v2 searched each molecule's shapes, conformers and spins. It sought the path from random guesses with the bonds half made, and by drawing the free molecules together, and followed each saddle down on both sides. Isomers of one complex are taken to interconvert freely.", "structures": "The lowest few forms of each molecule and the lowest path's saddles were relaxed in ωB97X-D3(BJ), in def2-TZVP with def2-SVP on C and H. So were that path's intermediates, and the reactants' complex and the deepest one where the potential binds them by over 34 kJ/mol, in one whole spin. That functional also gave the harmonic vibrations (by finite differences), the dipoles, the Mayer bond orders and the Hirshfeld charges, whose free atoms are spherical, spin-restricted Hartree–Fock ones.", "energies": "Single points on those structures in def2-TZVPD, with no counterpoise correction. ωB97M-V is the main method, and each molecule has the spin that is lowest in it. Open shells are unrestricted, and so is a singlet saddle, pair's complex or molecule with a partly filled d shell, where ωB97X-D3(BJ) finds that lower. Those states were tested for stability only in that functional, from which the others start. The d⁰ molecules of Cr, Ru and Os were tested too, unless a doubt says otherwise, but are taken as open shells only where all four functionals prefer that by 8 kJ/mol or more, since exact exchange favours it. Other singlet molecules are restricted and untested. r²SCAN has no exact exchange, and usually puts barriers too low. Spin–orbit coupling is left out, but for the levels of free O, OH and halogen atoms, which are from separate first-order PBE0 runs in our DFT code.", "CCSD(T)": "On restricted Hartree–Fock orbitals with a frozen core, in def2-TZVPP, plus MP2's change on going to def2-QZVPP. It isn't extrapolated to a complete basis. Transition metals' outer s and p shells, and the d shells of Ga to Br and In to I, are correlated in these valence bases with no counterpoise correction, which overbinds their saddles and complexes (by up to 26 kJ/mol, or 39%, in a few tests in MP2).", "thermal_terms": "Ideal gases at 1 bar, of rigid rotors with unscaled harmonic vibrations, each in one conformer. The entropy of modes under about 100 cm⁻¹ is damped by Grimme's formula. All the methods share these terms.", "rates": "Transition-state theory from the free reactants over each saddle, with Eckart's tunnelling. That is in series with their meeting, as hard spheres 5 Å across, and with the products' parting, by detailed balance with such a meeting (or for a single product, with its falling apart at kT/h). They're forward rates, in the limit of high pressure, with any complex in a steady state. An error of 10 kJ/mol changes one eightfold at 300 °C. The shared entropies' error can be tenfold too, and isn't in the spread."}, "known_errors": ["Against measurements on small molecules, ωB97M-V missed three of our five marks. Its reaction enthalpies are off by 7 kJ/mol on average (8%) in 27 cases with no transition metal, which passed, and by 20 (24%) in 14 with one, which missed. Its 16 rates of abstraction are off threefold on average, which passed. Its 12 other rates are off twentyfold, and their changes between like cases by 106%, which missed. The worst are its only two of transition metals: Ti(NMe2)4 with NH3 is ten million times too slow, for no known reason, and Fe(CO)4 with H2, which changes spin, 20,000 times too fast. Its 20 activation energies are off by 7 kJ/mol (42%), which missed. In that order CCSD(T), which lacks that Ti case, is off by 6%, 16%, elevenfold, eightfold and 21%. Four more cases have no calculated rate. Nearly all the rates are of silanes and germanes, and none is of Mo, W, Ru, Rh or Ir, nor of an exchange between centres, a silylation, an addition to an oxo or a transfer of O.", "In 47 random cases with a rate, most of them small, a separate search from other random starts gave one over ten times higher in 1 (2%), by 300,000 times, and over ten times lower in 2.", "DFT refines only the potential's lowest saddle for a stage, unless that fails. "], "molecules": {"TaF5": {"spin": "singlet", "reacting_bonds": ["Ta–F 1.85 Å, order 1.07"], "charges_e": ["Ta +1.04"], "dipole_D": 0.01, "symmetry_number": 6}, "GeH4": {"spin": "singlet", "reacting_bonds": ["Ge–H 1.53 Å, order 0.96"], "charges_e": ["Ge +0.24"], "dipole_D": 0.0, "symmetry_number": 12}, "TaHF4": {"spin": "singlet", "reacting_bonds": ["Ta–H 1.75 Å, order 0.98"], "charges_e": ["Ta +0.94"], "dipole_D": 0.06, "symmetry_number": 2}, "GeH3F": {"spin": "singlet", "reacting_bonds": ["Ge–F 1.75 Å, order 0.92"], "charges_e": ["Ge +0.41"], "dipole_D": 2.18, "symmetry_number": 3}}, "reaction_enthalpy_at_298_K_kJ_mol": {"ωB97M-V": 115.9, "PW6B95-D3(BJ)": 115.5, "PBE0-D3(BJ)": 118.2, "r²SCAN-D4": 127.1, "CCSD(T)": 121.4, "range": "11.6 kJ/mol, 10% of their mean size", "signs": "agree"}, "of_which_zero_point_kJ_mol": 2.5, "reaction_entropy_at_298_K_J_mol_K": 24.8, "ωB97M-V_reaction_free_energy_at_1_bar_kJ_mol": {"100 °C": 106.6, "200 °C": 103.9, "300 °C": 101.3, "400 °C": 98.7}, "paths": [{"whole_spin": "singlet", "tries": 192, "path": "The lowest found. A lower one may exist.", "stages": [{"saddle_between": "the reactants' complex and the products' complex, by descents in DFT", "imaginary_mode_cm-1": "238i", "enthalpy_over_the_free_reactants_at_298_K_kJ_mol": {"ωB97M-V": 91.7, "PW6B95-D3(BJ)": 91.2, "PBE0-D3(BJ)": 94.9, "r²SCAN-D4": 94.8, "CCSD(T)": 95.7, "range": "4.5 kJ/mol, 5% of their mean size", "signs": "agree"}, "of_which_zero_point_kJ_mol": 5.8, "entropy_at_298_K_J_mol_K": -130.0, "parting": ["Ta–F 2.05 Å, order 0.53", "Ge–H 1.86 Å, order 0.37"], "forming": ["Ta–H 1.88 Å, order 0.55", "Ge–F 2.02 Å, order 0.39"], "other_bonds_between_the_two": ["Ta–Ge 3.18 Å, order 0.16"], "charge_on_the_first_reactants_atoms_e": -0.15, "structure_Å": "Ta 0.00 0.00 0.00; F 1.38 -0.72 1.03; F 0.82 1.12 -1.23; F -0.12 -1.40 -1.24; F -0.41 1.44 1.13; F -1.28 -1.09 1.17; Ge -3.09 -0.58 0.44; H -3.56 -1.38 1.67; H -3.39 -1.35 -0.85; H -3.65 0.84 0.55; H -1.77 0.28 -0.54"}], "lowest_complexes_found": [{"what": "the products' complex", "enthalpy_over_the_free_reactants_at_298_K_kJ_mol": {"ωB97M-V": 64.5, "PW6B95-D3(BJ)": 68.1, "PBE0-D3(BJ)": 75.1, "r²SCAN-D4": 77.3, "range": "12.8 kJ/mol, 18% of their mean size", "signs": "agree"}, "entropy_at_298_K_J_mol_K": -125.9, "parting": ["Ta–F 2.23 Å, order 0.28", "Ge–H 2.57 Å, order 0.05"], "forming": ["Ta–H 1.79 Å, order 0.90", "Ge–F 1.81 Å, order 0.68"], "charge_on_the_first_reactants_atoms_e": -0.22}]}], "rates": {"°C": [100, 200, 300, 400], "log10_rate_constant_cm3_per_molecule_and_s": {"ωB97M-V": [-26.1, -23.3, -21.4, -20.1], "PW6B95-D3(BJ)": [-26.0, -23.2, -21.3, -20.0], "PBE0-D3(BJ)": [-26.6, -23.6, -21.7, -20.3], "r²SCAN-D4": [-26.7, -23.6, -21.7, -20.3], "CCSD(T)": [-26.7, -23.7, -21.8, -20.4], "range": [0.7, 0.5, 0.5, 0.4]}, "ωB97M-V_log10_chance_per_collision": [-16.6, -13.8, -11.9, -10.6], "ωB97M-V_limited_at_300_°C_by": "a saddle", "ωB97M-V_tunnelling_factor_at_the_highest_saddle": [1.0, 1.0, 1.0, 1.0]}, "run_times": ["search over shapes, conformers and spins, with the learned potential OrbMol-v2, 4 runs (5 to 6 atoms): 10 to 38 s each on 4 vCPUs (AMD EPYC, Intel Xeon).", "ωB97X-D3(BJ) relaxations and vibrations, and single points in four functionals, in PySCF, 2 runs (6 atoms): 101 to 149 s each on 8 vCPUs (AMD EPYC).", "ωB97X-D3(BJ) relaxations and vibrations, and single points in four functionals, in PySCF, 2 runs (5 atoms): 24 to 65 s each on 4 vCPUs (AMD EPYC, Intel Xeon).", "search for a reaction's path, with the learned potential OrbMol-v2, 2 runs (11 atoms): 247 to 503 s each on 16 vCPUs (AMD EPYC).", "ωB97X-D3(BJ) saddle search and vibrations, and single points in four functionals, in PySCF (11 atoms): 2,043 s on 8 vCPUs (AMD EPYC).", "ωB97X-D3(BJ) relaxation of a complex, its vibrations, and single points in four functionals, in PySCF (11 atoms): 849 s on 8 vCPUs (AMD EPYC).", "CCSD(T) in a triple-zeta basis, and MP2 in that and a quadruple-zeta one, in PySCF (11 atoms): 3,787 s on 16 vCPUs (AMD EPYC).", "CCSD(T) in a triple-zeta basis, and MP2 in that and a quadruple-zeta one, in PySCF, 2 runs (6 atoms): 172 to 641 s each on 8 vCPUs (AMD EPYC).", "CCSD(T) in a triple-zeta basis, and MP2 in that and a quadruple-zeta one, in PySCF, 2 runs (5 atoms): 44 to 47 s each on 4 vCPUs (AMD EPYC, Intel Xeon)."]}